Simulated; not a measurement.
{"solid": "Ti2Zn", "about": "A crystal that was tested as a rival to conductors in their atomic layer deposition. It may be unstable, or no solid at these temperatures. It was relaxed from a database's structure, with no shaking. No other forms were searched, so this needn't be the lowest or the usual one.", "method": "Plane-wave PAW DFT, with no Hubbard U or spin–orbit coupling. rev-vdW-DF2 made the structures, and the other functionals are single points on those. Each energy had a search for lower electronic states, and is extrapolated to no smearing. optB88-vdW is close kin to rev-vdW-DF2, so their agreement shows little, and RPBE has no dispersion, which leaves layered and molecular crystals strained or unbound. Every functional's thermal terms come from rev-vdW-DF2's harmonic phonons (by phonopy), at a fixed volume, with no electronic, magnetic or configurational entropy. Melting, sublimation and other changes of phase are ignored.", "lab_check": "This sort of solid hasn't been checked against measurements here.", "formation_in_eV_an_atom": {"from": "solid Ti and solid Zn", "static_energy": {"rev-vdW-DF2": -0.164, "r²SCAN+rVV10": -0.195, "optB88-vdW": -0.164, "RPBE": -0.154}, "agreement_on_that": "The methods agree on the sign, and range over 0.04 eV an atom, or 24% of their mean.", "enthalpy_at_298_K": {"rev-vdW-DF2": -0.164, "r²SCAN+rVV10": -0.195, "optB88-vdW": -0.163, "RPBE": -0.154}, "free_energy_at_200_°C": {"rev-vdW-DF2": -0.151, "r²SCAN+rVV10": -0.182, "optB88-vdW": -0.15, "RPBE": -0.141}, "free_energy_at_300_°C": {"rev-vdW-DF2": -0.148, "r²SCAN+rVV10": -0.18, "optB88-vdW": -0.148, "RPBE": -0.139}, "free_energy_at_400_°C": {"rev-vdW-DF2": -0.146, "r²SCAN+rVV10": -0.177, "optB88-vdW": -0.145, "RPBE": -0.136}}, "in_rev-vdW-DF2": {"space_group": "I4/mmm (139)", "volume_in_Å³_an_atom": 16.03, "shortest_distances_in_Å": {"Ti–Ti": 2.806, "Ti–Zn": 2.757, "Zn–Zn": 2.985}, "structure": {"cell": {"a_Å": 2.985, "b_Å": 2.985, "c_Å": 5.795, "alpha": 104.923, "beta": 75.077, "gamma": 90.0}, "fractional_positions": "Ti 0.6643 0.3357 0.6714; Ti 0.3357 0.6643 0.3286; Zn 0.0000 0.0000 0.0000"}, "phonons": {"atoms_in_the_supercell": 27, "highest_in_cm⁻¹_with_no_LO–TO_splitting": 292, "zero_point_energy_in_eV_an_atom": 0.033, "entropy_at_298_K_in_J/K_a_mole_of_formula_units": 96.2}}, "run_times": ["rev-vdW-DF2 relaxation of a crystal (3 atoms): 8 s on 16 vCPUs (AMD EPYC).", "rev-vdW-DF2 single point, with a search for lower electronic states (3 atoms): 14 s on 16 vCPUs (AMD EPYC).", "r²SCAN+rVV10 single point, with a search for lower electronic states (3 atoms): 26 s on 16 vCPUs (AMD EPYC).", "optB88-vdW single point, with a search for lower electronic states (3 atoms): 13 s on 16 vCPUs (AMD EPYC).", "RPBE single point, with a search for lower electronic states (3 atoms): 12 s on 16 vCPUs (Intel Xeon).", "rev-vdW-DF2 forces for phonopy's finite displacements, in the DFT code (27 atoms): 23 s on 16 vCPUs (AMD EPYC)."]}